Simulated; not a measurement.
{"material": "Pna2₁ ZnCl₂(010) on R-3m NaYS₂(10-14)", "family": "junctions of semiconductors and insulators", "design": {"substrate": "NaYS2", "film": "ZnCl2", "fit": 1}, "method": "One abrupt interface between two stoichiometric slabs in vacuum, at 0 K, with the film strained to the substrate. Indices are on the axes of each space group's standard setting. Each crystal was relaxed beforehand in r²SCAN+rVV10 in VASP. The learned potential PET-MAD ranked its faces and endings, and with D3 chose the arrangement, and but for magnetic metals and some other magnets set the film's thinning and inner displacements and each slab's far face, which DFT holds as they are. r²SCAN+rVV10 in our DFT code (PAW, 480 eV, dipole correction) relaxed up to 6 Å on each side of the interface, and the same atoms of each slab alone, for up to three pairs of endings. The values are those of the pair with the highest work of separation less the cost of its two cuts, which is the potential's less what the bare slabs gain in DFT. Band edges are those of the unstrained bulk crystals in HSE06, plus any spin–orbit shift from r²SCAN in VASP, lined up by the atoms' potentials in each slab's middle, and followed to the interface along any field there.", "check_against_measurements": {"summary": "The valence offsets were compared with published measurements on 103 pairs, whatever face was measured, and the conduction offsets on 40, many of them derived from measured gaps. They were 0.91 and 0.93 eV off (root mean square). Half of the valence offsets were within 0.38 eV, but 19 missed by over 1 eV, and the worst by 3.9 eV. Sorted afterwards, those with a face that is said to be made neutral by a partly filled plane, or with a warning of a field, did no better than predicting no change, and those with a gap of over 6 eV were about 1.2 eV off. The work and the dipole are unchecked. About a fifth of the library was added after this comparison: most of its magnets, ordered alloys and semimetals, every crystal of over 24 atoms, and those with Pr, Nd or a noble gas.", "properties": {"valence offset": {"bar": "missed, with a mean error in a change of 0.92 eV, against a bar of 0.35 and 1.76 for predicting no change", "least_change_taken_as_resolved": "0.95 eV"}, "conduction offset": {"bar": "missed, with a mean error in a change of 0.70 eV, against a bar of 0.35 and 1.42 for predicting no change", "least_change_taken_as_resolved": "0.95 eV"}}}, "known_limit": "Our DFT code often warns that a k-mesh, which is shifted off Γ, lacks the crystal's symmetry. For 107 bulk crystals with that warning, the HSE06 gaps were within 0.1 eV of VASP's. Its effect on the slabs is untested.", "warnings": ["Nothing tests how far the two crystals would react in time, or whether this interface could be grown. Other faces, endings or oxygen contents can give very different values."], "caution": "Some of these results are doubtful; see the notes after them.", "substrate": {"formula": "NaYS2", "space_group": "R-3m", "lattice_lengths_A": [3.959, 3.959, 19.667], "face": "(10-14)", "cells_in_the_ending": 1, "outer_planes_before_relaxing": "NaYS₂, NaYS₂ at 2.9 Å", "on_the_relaxed_bare_face": "each element's outermost atom lies at a depth of 0.0 Å for S, 0.1 Å for Na and 0.3 Å for Y", "hse06_gap_eV": 3.18, "r2scan_rvv10_gap_without_spin_orbit_coupling_eV": 2.63, "spin_orbit_coupling_included": true, "bare_ionisation_energy_eV": 5.79, "bare_electron_affinity_eV": 2.6}, "film": {"formula": "ZnCl2", "space_group": "Pna2_1", "lattice_lengths_A": [6.367, 7.531, 6.056], "face": "(010)", "cells_in_the_ending": 1, "outer_planes_before_relaxing": "ZnCl₂, ZnCl₂ at 1.9 Å", "on_the_relaxed_bare_face": "each element's outermost atom lies at a depth of 0.0 Å for Cl and 1.6 Å for Zn", "note": "The lattice lengths are the unstrained crystal's, and the bare levels the strained film's.", "hse06_gap_eV": 5.57, "r2scan_rvv10_gap_without_spin_orbit_coupling_eV": 4.61, "spin_orbit_coupling_included": true, "bare_ionisation_energy_eV": 8.98, "bare_electron_affinity_eV": 3.42}, "fit": "4 cells of ZnCl₂(010) on 5 of NaYS₂(10-14), with [10-1] along [3-2-1-1], in 158.2 Å² and 260 atoms; the film is strained by +3.5% and −0.9% in the plane and −0.3% along its normal", "values": {"valence_offset_eV": -1.56, "conduction_offset_eV": 0.83, "work_of_separation_J_per_m2": 0.55, "shortest_distance_across_A": 2.28, "interface_dipole_eV": 1.64, "alignment": "straddling (type I), with the lower conduction edge in NaYS₂ and the higher valence edge in NaYS₂"}, "standard_errors": {}, "definitions": {"valence_offset_eV": "The film's valence edge less the substrate's.", "conduction_offset_eV": "The film's conduction edge less the substrate's.", "work_of_separation_J_per_m2": "The energy to part the interface into two relaxed slabs, with the film still strained.", "shortest_distance_across_A": "The shortest distance between an atom of the substrate and one of the film.", "interface_dipole_eV": "How far joining raises the film's levels against the substrate's, from where a common vacuum level puts them."}, "search": ["the learned potential PET-MAD, with D3's dispersion, relaxed 32 placings of 2 pairs of endings, and has a work of separation of 0.58 J/m² for this one", "NaYS₂ ends, before relaxing and in one cell of its face, in NaYS₂, NaYS₂ at 2.9 Å", "ZnCl₂ ends, before relaxing and in one cell of its face, in ZnCl₂, ZnCl₂ at 1.9 Å"], "other_endings": ["in the same DFT with ZnCl₂ ending in another arrangement of the same planes, which ranks 0.03 J/m² behind: valence offset −1.65 eV, conduction offset +0.73 eV, dipole +1.83 eV and work of separation 0.54 J/m², with a bare ionisation energy of 9.27 eV for ZnCl₂ and Zn–S nearest across (its joined cell's furthest atom, of Cl, moved 1.59 Å; less sure, for a rearranged joined cell and a rearranged bare slab)"], "bonding": "shortest distance across 2.28 Å (Zn–S, the film's atom first); contacts within 1.17 times their covalent radii and 0.7 Å of both atoms' shortest: Zn–S 2.5 per nm² at 2.28–2.32 Å, Cl–Y 3.2 per nm² at 2.65–2.83 Å, Cl–Na 2.5 per nm² at 2.67–2.92 Å", "structure": {"cell_A": [[3.959, 7.992, 0.0], [-15.835, 7.992, 0.0], [0.0, 0.0, 50.4]], "symbols": "S Na Y S S Na Y S S Na Y S S Na Y S S Na Y S S Na Y S S Na Y S S Na Y S S Na Y S S Na Y S S Na Y S S Na Y S S Na Y S S Na Y S S Na Y S S Na Y S S Na Y S S Na Y S S Na Y S S Na Y S S Na Y S S Na Y S S Na Y S S Na Y S S Na Y S S Na Y S S Na Y S S Na Y S S Na Y S S Na Y S S Na Y S S Na Y S S Na Y S S Na Y S S Na Y S Cl Cl Zn Zn Cl Cl Cl Cl Zn Zn Cl Cl Cl Cl Zn Zn Cl Cl Cl Cl Zn Zn Cl Cl Cl Cl Zn Zn Cl Cl Cl Cl Zn Zn Cl Cl Cl Cl Zn Zn Cl Cl Cl Cl Zn Zn Cl Cl Cl Cl Zn Zn Cl Cl Cl Cl Zn Zn Cl Cl Cl Cl Zn Zn Cl Cl Cl Cl Zn Zn Cl Cl Cl Cl Zn Zn Cl Cl Cl Cl Zn Zn Cl Cl Cl Cl Zn Zn Cl Cl Cl Cl Zn Zn Cl Cl Cl Cl Zn Zn Cl Cl Cl Cl Zn Zn Cl Cl Cl Cl Zn Zn Cl Cl Cl Cl Zn Zn Cl Cl", "substrate_atoms": 140, "positions_from_the_learned_potential_A": [[-9.89, 14.34, 6.72], [-7.91, 12.24, 6.85], [-7.92, 8.12, 7.01], [-9.9, 10.04, 6.92], [-7.92, 8.28, 9.65], [-9.9, 14.16, 9.64], [-9.9, 10.2, 9.65], [-7.92, 12.08, 9.74], [-9.9, 10.24, 12.41], [-7.92, 8.14, 12.48], [-7.92, 12.14, 12.48], [-9.9, 14.03, 12.56], [-7.92, 12.2, 15.23], [-9.9, 10.1, 15.3], [-9.9, 14.1, 15.3], [-7.92, 8.0, 15.37], [-9.9, 14.16, 18.04], [-7.92, 12.06, 18.11], [-7.92, 8.07, 18.11], [-9.9, 9.96, 18.18], [-7.92, 8.1, 20.83], [-9.92, 14.03, 20.9], [-9.89, 9.98, 20.94], [-7.96, 11.88, 20.98], [-9.89, 10.06, 23.84], [-11.83, 7.94, 23.77], [-11.96, 12.05, 23.82], [-9.9, 13.94, 23.72], [-9.89, 6.35, 6.72], [-7.91, 4.25, 6.85], [-3.96, 8.12, 7.01], [-5.94, 10.04, 6.92], [-3.96, 8.28, 9.65], [-9.9, 6.17, 9.64], [-5.94, 10.2, 9.65], [-7.92, 4.09, 9.74], [-5.94, 10.24, 12.41], [-3.96, 8.14, 12.48], [-7.92, 4.14, 12.48], [-9.9, 6.04, 12.56], [-7.92, 4.21, 15.23], [-5.94, 10.1, 15.3], [-9.9, 6.11, 15.3], [-3.96, 8.0, 15.37], [-9.9, 6.17, 18.04], [-7.92, 4.07, 18.11], [-3.96, 8.07, 18.11], [-5.94, 9.96, 18.18], [-3.96, 8.1, 20.86], [-9.91, 6.0, 20.92], [-5.95, 10.0, 20.91], [-3.95, 11.9, 20.96], [-5.99, 10.03, 23.57], [-7.91, 7.85, 23.65], [-7.83, 12.07, 23.71], [-9.87, 5.84, 23.7], [-5.94, 6.35, 6.72], [-3.96, 4.25, 6.85], [0.0, 8.12, 7.01], [-1.98, 10.04, 6.92], [0.0, 8.28, 9.65], [-5.94, 6.17, 9.64], [-1.98, 10.2, 9.65], [-3.96, 4.09, 9.74], [-1.98, 10.24, 12.41], [-0.0, 8.14, 12.48], [-3.96, 4.14, 12.48], [-5.94, 6.04, 12.56], [-3.96, 4.21, 15.23], [-1.98, 10.1, 15.3], [-5.94, 6.11, 15.3], [-0.0, 8.0, 15.37], [-5.94, 6.17, 18.04], [-3.96, 4.07, 18.11], [-0.0, 8.07, 18.11], [-1.98, 9.96, 18.18], [-0.0, 8.13, 20.82], [-5.94, 6.02, 20.93], [-1.97, 10.02, 20.96], [-3.98, 3.97, 21.14], [-1.99, 10.06, 23.67], [-3.98, 7.99, 23.87], [-4.05, 11.92, 23.66], [-6.02, 5.79, 24.11], [1.98, 6.35, 6.72], [-11.87, 12.24, 6.85], [-11.87, 8.12, 7.01], [-13.86, 10.04, 6.92], [-11.88, 8.28, 9.65], [1.98, 6.17, 9.64], [-13.86, 10.2, 9.65], [-11.88, 12.08, 9.74], [-13.86, 10.24, 12.41], [-11.88, 8.14, 12.48], [-11.88, 12.14, 12.48], [1.98, 6.04, 12.56], [-11.88, 12.2, 15.23], [-13.86, 10.1, 15.3], [1.98, 6.11, 15.3], [-11.88, 8.0, 15.37], [1.98, 6.17, 18.04], [-11.88, 12.06, 18.11], [-11.88, 8.07, 18.11], [-13.86, 9.96, 18.18], [-11.87, 8.12, 20.84], [2.0, 6.0, 20.9], [-13.85, 10.02, 20.94], [-11.82, 11.87, 21.05], [-13.81, 10.07, 23.65], [3.8, 8.01, 23.74], [0.07, 3.96, 23.72], [1.97, 5.82, 23.63], [-1.98, 6.35, 6.72], [0.0, 4.25, 6.85], [0.0, 0.13, 7.01], [-1.98, 2.05, 6.92], [0.0, 0.29, 9.65], [-1.98, 6.17, 9.64], [-1.98, 2.21, 9.65], [-0.0, 4.09, 9.74], [-1.98, 2.25, 12.41], [-0.0, 0.15, 12.48], [-0.0, 4.14, 12.48], [-1.98, 6.04, 12.56], [-0.0, 4.21, 15.23], [-1.98, 2.11, 15.3], [-1.98, 6.11, 15.3], [-0.0, 0.01, 15.37], [-1.98, 6.17, 18.04], [-0.0, 4.07, 18.11], [-0.0, 0.07, 18.11], [-1.98, 1.97, 18.18], [-0.01, 0.15, 20.83], [-1.97, 6.03, 20.97], [-1.99, 2.06, 20.94], [-0.01, 3.91, 20.97], [-2.0, 2.12, 23.64], [0.05, 7.95, 23.63], [-3.96, 3.9, 23.91], [-1.99, 5.88, 24.08], [-13.09, 11.66, 43.68], [-9.39, 10.49, 43.42], [-11.58, 10.41, 42.9], [-0.26, 5.88, 41.6], [1.89, 6.61, 41.59], [-10.23, 13.6, 41.49], [-9.22, 10.61, 39.7], [-12.94, 11.65, 39.65], [0.75, 2.88, 39.63], [-12.44, 12.86, 37.78], [-10.25, 13.52, 37.76], [2.0, 6.65, 37.75], [-12.84, 11.65, 35.9], [-9.26, 10.52, 35.89], [-11.45, 9.86, 35.86], [-0.23, 5.86, 34.03], [1.91, 6.66, 34.0], [-10.18, 13.58, 34.0], [-9.2, 10.59, 32.15], [-12.93, 11.65, 32.14], [0.76, 2.87, 32.11], [-12.46, 12.52, 30.07], [-10.29, 13.22, 30.11], [2.13, 6.45, 29.66], [-13.43, 11.03, 28.6], [-10.0, 9.81, 28.11], [-12.17, 9.2, 28.29], [-1.01, 5.84, 26.17], [0.53, 7.59, 26.21], [-11.46, 12.53, 26.48], [-3.19, 1.67, 43.68], [-15.33, 8.49, 43.42], [2.27, 8.42, 42.9], [-6.2, 3.88, 41.6], [-4.04, 4.62, 41.59], [-0.34, 3.61, 41.49], [-15.16, 8.61, 39.7], [-3.04, 1.66, 39.65], [-1.23, 8.88, 39.63], [-2.54, 2.87, 37.78], [-0.36, 3.53, 37.76], [-3.94, 4.65, 37.75], [-2.95, 1.66, 35.9], [-15.2, 8.53, 35.89], [2.41, 7.86, 35.86], [-6.17, 3.87, 34.03], [-4.03, 4.66, 34.0], [-0.29, 3.6, 34.0], [-15.13, 8.59, 32.15], [-3.03, 1.66, 32.14], [-1.22, 8.86, 32.11], [-2.48, 2.91, 30.36], [-0.36, 3.71, 30.36], [-4.02, 4.59, 30.38], [-2.63, 1.84, 28.38], [-15.74, 8.12, 26.6], [2.15, 7.77, 27.84], [-6.71, 5.64, 26.3], [-4.29, 4.27, 26.65], [0.04, 3.82, 26.35], [-5.17, 7.66, 43.68], [-1.48, 6.49, 43.42], [-3.66, 6.42, 42.9], [-8.17, 9.88, 41.6], [-6.02, 10.61, 41.59], [-2.32, 9.6, 41.49], [-1.3, 6.61, 39.7], [-5.02, 7.65, 39.65], [-7.17, 6.88, 39.63], [-4.52, 8.86, 37.78], [-2.33, 9.53, 37.76], [-5.92, 10.65, 37.75], [-4.92, 7.65, 35.9], [-1.34, 6.53, 35.89], [-3.53, 5.86, 35.86], [-8.15, 9.86, 34.03], [-6.0, 10.66, 34.0], [-2.27, 9.59, 34.0], [-1.28, 6.59, 32.15], [-5.01, 7.66, 32.14], [-7.16, 6.86, 32.11], [-4.46, 8.78, 30.23], [-2.29, 9.51, 30.21], [-5.74, 10.64, 29.87], [-4.71, 7.71, 28.2], [-1.58, 6.23, 28.33], [-3.74, 5.65, 28.42], [-9.09, 9.77, 26.02], [-7.83, 11.67, 26.31], [-4.18, 11.5, 26.33], [-11.11, 5.66, 43.68], [-7.42, 4.5, 43.42], [-5.64, 12.41, 42.9], [-14.11, 7.88, 41.6], [-11.96, 8.61, 41.59], [-8.25, 7.6, 41.49], [-7.24, 4.61, 39.7], [-10.96, 5.66, 39.65], [-9.15, 12.87, 39.63], [-10.46, 6.86, 37.78], [-8.27, 7.53, 37.76], [-11.86, 8.65, 37.75], [-10.86, 5.65, 35.9], [-7.28, 4.53, 35.89], [-5.51, 11.86, 35.86], [-14.08, 7.86, 34.03], [-11.94, 8.66, 34.0], [-8.2, 7.59, 34.0], [-7.22, 4.59, 32.15], [-10.95, 5.66, 32.14], [-9.14, 12.86, 32.11], [-10.39, 6.93, 30.35], [-8.3, 7.8, 30.4], [-12.21, 8.27, 30.34], [-10.45, 5.76, 28.41], [-6.87, 5.31, 28.61], [-4.89, 12.17, 28.48], [-10.3, 14.41, 25.92], [-12.4, 7.7, 26.56], [-7.78, 7.87, 26.34]], "relaxed_positions_A": [[-9.89, 14.34, 6.72], [-7.91, 12.24, 6.85], [-7.92, 8.12, 7.01], [-9.9, 10.04, 6.92], [-7.92, 8.28, 9.65], [-9.9, 14.16, 9.64], [-9.9, 10.2, 9.65], [-7.92, 12.08, 9.74], [-9.9, 10.24, 12.41], [-7.92, 8.14, 12.48], [-7.92, 12.14, 12.48], [-9.9, 14.03, 12.56], [-7.92, 12.2, 15.23], [-9.9, 10.1, 15.3], [-9.9, 14.1, 15.3], [-7.92, 8.0, 15.37], [-9.9, 14.16, 18.04], [-7.92, 12.06, 18.11], [-7.92, 8.07, 18.11], [-9.9, 9.96, 18.18], [-7.92, 8.1, 20.84], [-9.92, 14.03, 20.89], [-9.9, 9.99, 20.92], [-7.96, 11.89, 20.99], [-9.9, 10.05, 23.86], [-11.83, 7.95, 23.77], [-11.97, 12.05, 23.81], [-9.89, 13.95, 23.72], [-9.89, 6.35, 6.72], [-7.91, 4.25, 6.85], [-3.96, 8.12, 7.01], [-5.94, 10.04, 6.92], [-3.96, 8.28, 9.65], [-9.9, 6.17, 9.64], [-5.94, 10.2, 9.65], [-7.92, 4.09, 9.74], [-5.94, 10.24, 12.41], [-3.96, 8.14, 12.48], [-7.92, 4.14, 12.48], [-9.9, 6.04, 12.56], [-7.92, 4.21, 15.23], [-5.94, 10.1, 15.3], [-9.9, 6.11, 15.3], [-3.96, 8.0, 15.37], [-9.9, 6.17, 18.04], [-7.92, 4.07, 18.11], [-3.96, 8.07, 18.11], [-5.94, 9.96, 18.18], [-3.96, 8.11, 20.87], [-9.91, 6.0, 20.92], [-5.95, 10.0, 20.9], [-3.95, 11.91, 20.96], [-5.98, 10.04, 23.58], [-7.91, 7.86, 23.65], [-7.83, 12.06, 23.7], [-9.87, 5.84, 23.72], [-5.94, 6.35, 6.72], [-3.96, 4.25, 6.85], [0.0, 8.12, 7.01], [-1.98, 10.04, 6.92], [0.0, 8.28, 9.65], [-5.94, 6.17, 9.64], [-1.98, 10.2, 9.65], [-3.96, 4.09, 9.74], [-1.98, 10.24, 12.41], [0.0, 8.14, 12.48], [-3.96, 4.14, 12.48], [-5.94, 6.04, 12.56], [-3.96, 4.21, 15.23], [-1.98, 10.1, 15.3], [-5.94, 6.11, 15.3], [0.0, 8.0, 15.37], [-5.94, 6.17, 18.04], [-3.96, 4.07, 18.11], [0.0, 8.07, 18.11], [-1.98, 9.96, 18.18], [-0.0, 8.13, 20.83], [-5.94, 6.02, 20.91], [-1.97, 10.01, 20.95], [-3.98, 3.98, 21.14], [-1.99, 10.07, 23.67], [-3.98, 8.0, 23.87], [-4.06, 11.92, 23.64], [-6.02, 5.8, 24.13], [1.98, 6.35, 6.72], [-11.87, 12.24, 6.85], [-11.87, 8.12, 7.01], [-13.86, 10.04, 6.92], [-11.88, 8.28, 9.65], [1.98, 6.17, 9.64], [-13.86, 10.2, 9.65], [-11.88, 12.08, 9.74], [-13.86, 10.24, 12.41], [-11.88, 8.14, 12.48], [-11.88, 12.14, 12.48], [1.98, 6.04, 12.56], [-11.88, 12.2, 15.23], [-13.86, 10.1, 15.3], [1.98, 6.11, 15.3], [-11.88, 8.0, 15.37], [1.98, 6.17, 18.04], [-11.88, 12.06, 18.11], [-11.88, 8.07, 18.11], [-13.86, 9.96, 18.18], [-11.87, 8.12, 20.85], [2.0, 6.0, 20.9], [-13.85, 10.02, 20.94], [-11.82, 11.88, 21.06], [-13.82, 10.07, 23.66], [3.81, 8.01, 23.71], [0.07, 3.96, 23.72], [1.97, 5.82, 23.65], [-1.98, 6.35, 6.72], [0.0, 4.25, 6.85], [0.0, 0.13, 7.01], [-1.98, 2.05, 6.92], [0.0, 0.29, 9.65], [-1.98, 6.17, 9.64], [-1.98, 2.21, 9.65], [-0.0, 4.09, 9.74], [-1.98, 2.25, 12.41], [0.0, 0.15, 12.48], [0.0, 4.14, 12.48], [-1.98, 6.04, 12.56], [0.0, 4.21, 15.23], [-1.98, 2.11, 15.3], [-1.98, 6.11, 15.3], [0.0, 0.01, 15.37], [-1.98, 6.17, 18.04], [0.0, 4.07, 18.11], [0.0, 0.07, 18.11], [-1.98, 1.97, 18.18], [-0.01, 0.16, 20.84], [-1.97, 6.03, 20.95], [-1.98, 2.05, 20.93], [-0.01, 3.92, 20.98], [-1.99, 2.12, 23.65], [0.06, 7.96, 23.62], [-3.96, 3.9, 23.88], [-1.99, 5.88, 24.1], [-13.08, 11.66, 43.66], [-9.38, 10.49, 43.4], [-11.57, 10.41, 42.88], [-0.25, 5.88, 41.58], [1.9, 6.61, 41.58], [-10.22, 13.6, 41.47], [-9.21, 10.61, 39.68], [-12.93, 11.65, 39.63], [0.76, 2.88, 39.61], [-12.43, 12.86, 37.76], [-10.24, 13.52, 37.74], [2.01, 6.65, 37.73], [-12.83, 11.65, 35.88], [-9.25, 10.52, 35.87], [-11.44, 9.86, 35.84], [-0.22, 5.86, 34.01], [1.92, 6.66, 33.98], [-10.17, 13.58, 33.98], [-9.19, 10.59, 32.13], [-12.92, 11.65, 32.12], [0.77, 2.87, 32.09], [-12.46, 12.51, 30.04], [-10.29, 13.23, 30.11], [2.14, 6.44, 29.64], [-13.44, 11.0, 28.61], [-10.0, 9.83, 28.11], [-12.15, 9.19, 28.28], [-1.03, 5.83, 26.17], [0.5, 7.6, 26.23], [-11.47, 12.54, 26.5], [-3.18, 1.67, 43.66], [-15.32, 8.49, 43.4], [2.28, 8.42, 42.88], [-6.18, 3.88, 41.58], [-4.03, 4.62, 41.58], [-0.33, 3.61, 41.47], [-15.15, 8.61, 39.68], [-3.03, 1.66, 39.63], [-1.22, 8.88, 39.61], [-2.53, 2.87, 37.76], [-0.34, 3.53, 37.74], [-3.93, 4.65, 37.73], [-2.94, 1.66, 35.88], [-15.19, 8.53, 35.87], [2.42, 7.86, 35.84], [-6.16, 3.87, 34.01], [-4.02, 4.66, 33.98], [-0.28, 3.59, 33.98], [-15.12, 8.59, 32.13], [-3.02, 1.66, 32.12], [-1.21, 8.86, 32.09], [-2.47, 2.93, 30.34], [-0.36, 3.73, 30.36], [-4.02, 4.6, 30.39], [-2.61, 1.84, 28.39], [-15.73, 8.11, 26.62], [2.15, 7.75, 27.81], [-6.7, 5.65, 26.3], [-4.3, 4.24, 26.67], [0.04, 3.83, 26.37], [-5.16, 7.66, 43.66], [-1.47, 6.49, 43.4], [-3.65, 6.42, 42.88], [-8.16, 9.87, 41.58], [-6.01, 10.61, 41.58], [-2.31, 9.6, 41.47], [-1.29, 6.61, 39.68], [-5.01, 7.65, 39.63], [-7.16, 6.88, 39.61], [-4.51, 8.86, 37.76], [-2.32, 9.53, 37.74], [-5.91, 10.65, 37.73], [-4.91, 7.65, 35.88], [-1.33, 6.53, 35.87], [-3.52, 5.86, 35.84], [-8.14, 9.86, 34.01], [-5.99, 10.66, 33.98], [-2.26, 9.59, 33.98], [-1.27, 6.59, 32.13], [-5.0, 7.66, 32.12], [-7.15, 6.86, 32.09], [-4.45, 8.79, 30.21], [-2.29, 9.52, 30.21], [-5.72, 10.67, 29.9], [-4.71, 7.72, 28.2], [-1.6, 6.22, 28.34], [-3.76, 5.63, 28.41], [-9.09, 9.79, 26.01], [-7.82, 11.67, 26.33], [-4.16, 11.46, 26.35], [-11.1, 5.66, 43.66], [-7.4, 4.5, 43.4], [-5.63, 12.41, 42.88], [-14.1, 7.88, 41.58], [-11.95, 8.61, 41.58], [-8.24, 7.6, 41.47], [-7.23, 4.61, 39.68], [-10.95, 5.66, 39.63], [-9.14, 12.87, 39.61], [-10.45, 6.86, 37.76], [-8.26, 7.53, 37.74], [-11.85, 8.65, 37.73], [-10.85, 5.65, 35.88], [-7.27, 4.53, 35.87], [-5.5, 11.85, 35.84], [-14.07, 7.86, 34.01], [-11.93, 8.66, 33.98], [-8.19, 7.59, 33.98], [-7.21, 4.59, 32.13], [-10.94, 5.66, 32.12], [-9.13, 12.86, 32.09], [-10.38, 6.93, 30.33], [-8.29, 7.82, 30.4], [-12.19, 8.28, 30.36], [-10.45, 5.76, 28.4], [-6.88, 5.32, 28.61], [-4.89, 12.17, 28.43], [-10.3, 14.39, 25.92], [-12.41, 7.69, 26.57], [-7.83, 7.85, 26.37]], "largest_force_eV_per_A": 0.065}, "notes_on_the_results": {"warnings": ["The joined cell has rearranged, moving an atom of Cl in ZnCl₂ by 2.7 Å, and another search could end elsewhere.", "The crystals have begun to react or mix, and the values include that. These atoms have lost at least half of their shortest bonds to their own crystal, and are bonded to the other: 1 Cl of ZnCl₂ (from Zn to Y).", "Alone, the slab of ZnCl₂ has rearranged, moving an atom of Cl by 4.1 Å. Its bare levels are that slab's, and the work is measured against it."]}, "run_times": ["structure search with the learned potential PET-MAD and D3 (260 atoms): 544 s on 16 vCPUs (AMD EPYC).", "r²SCAN+rVV10 potentials and edges of a bulk crystal in our DFT code, 2 runs (4 to 12 atoms): 6 to 7 s each on 16 vCPUs (AMD EPYC).", "HSE06 band edges of a bulk crystal in our DFT code, 2 runs (4 to 12 atoms): 6 to 11 s each on 16 vCPUs (AMD EPYC).", "r²SCAN+rVV10 relaxation of a slab in our DFT code, 5 runs (120 to 260 atoms): 87 to 728 s each on 16 vCPUs (AMD EPYC, Intel Xeon).", "r²SCAN+rVV10 single point of a slab in our DFT code, 2 runs (260 atoms): 240 to 255 s each on 60 vCPUs (AMD EPYC).", "r²SCAN+rVV10 single point of a slab in our DFT code, 3 runs (120 to 140 atoms): 134 to 165 s each on 16 vCPUs (AMD EPYC, Intel Xeon)."]}